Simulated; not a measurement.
{"formula": "Rb4LiCu3F12", "space_group": "I4/mmm", "property": "Bader charges", "method": {"name": "r²SCAN, with Bader's analysis of the density", "program": "our DFT code", "known_error": "In our tests on over 100 crystals, our DFT code's and VASP's mean charges of an element differed by 0.01 e in the median, and by about 0.3 e at most, in perchlorates, where our DFT code's match a calculation with all the electrons."}, "notes": ["Sites are numbered by element in the order of the structure's list, and are given only where an element's atoms differ by 0.05 e or more.", "A Bader charge is not an oxidation state: in a salt it's usually smaller, and in an alloy it also counts how the atoms share the space.", "Our own script averages the atoms' charges, and gives any maximum of the density on a bond between two like atoms of a non-metal or metalloid to those atoms.", "The remaining notes are on the crystal's structure and ground state.", "r²SCAN can choose the wrong magnetic order, or give one to a crystal that really has none."], "caution": "The crystal's structure or ground state is in some doubt; see the notes after the results.", "values": {"mean_charges_e": {"Rb": 0.9, "Li": 0.94, "Cu": 1.52, "F": -0.76}, "charges_of_unlike_sites_e": {"Cu1": 1.62, "Cu2": 1.47}, "mean_basin_volumes_Å3": {"Rb": 21.4, "Li": 3.6, "Cu": 8.1, "F": 13.3}}, "structure": {"cell": {"a": 8.29, "c": 7.94}, "sites": [["Rb", "8f", 0.25, 0.25, 0.25], ["Li", "2a", 0, 0, 0], ["Cu", "2b", 0, 0, 0.5], ["Cu", "4c", 0, 0.5, 0], ["F", "4d", 0, 0.5, 0.25], ["F", "4e", 0, 0, 0.2579], ["F", "8i", 0.273, 0, 0], ["F", "8j", 0.2638, 0.5, 0]], "relaxed_in": "r²SCAN", "starting_structure": "a guess, made by putting other elements into another crystal's structure, and relaxing or resizing it with learned potentials"}, "ground_state": {"method": "r²SCAN", "program": "our DFT code", "energy_above_hull_meV_per_atom": 0, "magnetic_order": "antiferromagnetic", "kind_of_order_is_decided_in_this_method": false}, "notes_on_the_results": {"notes": ["The remaining notes are on the crystal's structure and ground state.", "The crystal's relaxation began in space group Im-3m with 20 atoms in the primitive cell, and didn't keep that symmetry.", "The magnetic order is undecided, since the states that were compared may fill their orbitals differently.", "Against the structure on which the magnetic orders were first compared, the lowest one's relaxation strains the crystal by up to 2.6% and shifts atoms by up to 0.11 Å.", "Without a U, the gap in r²SCAN of a compound with moments on an open d shell can be several times too narrow."]}, "run_times": {"this_property": ["Our DFT code, r²SCAN single point with Bader charges (40 atoms, 256 k-points, spin-polarised): 88 s on 16 vCPUs (Intel Xeon)."]}}